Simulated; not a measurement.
{"series": "Wet etching by F⁻, with 4 further water molecules: SiF₃ bound to another Si through O", "what_changes": "the group that leaves", "about": "These values are gathered from the members' own records, and the series may have further members that aren't given here. A pair of members is compared in the methods that have both. The methods disagree on it if two put it in opposite orders, each by more than any stated margin, and it's otherwise too close to tell if one is within that margin. Signs are counted likewise. A percentage is null where the mean size is within the margin. Agreement between methods doesn't show that they're right.", "quantities": [{"quantity": "the free-energy barrier at 25 °C, in kJ/mol, as the largest rise from the separate reactants, their complex or an intermediate", "methods_and_checks": ["Each cluster is a free molecule, whose name gives the bond that breaks after a dash, or as atoms 1 and 2 of its SMILES, and one step's rate isn't a film's etch rate. The functionals' values are def2-TZVPD single points by PySCF 2.15.1, in SMD water unless another continuum is named, on B3LYP-D4's structures, which a learned potential proposed, and with B3LYP-D4's vibrations. Any CCSD(T) is Psi4 1.11's DLPNO, with MP2's correction to the basis limit and ωB97M-V's solvation. The separate reactants are the cluster alone, and the etchant with its waters, each at 1 mol/L but for water, which is pure. Every method's barrier is along the path whose top is the lowest found by ωB97M-V, though it may start from a minimum beside that path, and every method's highest free energy is on that same path, which needn't be the lowest by the other methods. These calculations missed their check against measurements. ωB97M-V's barriers are 13 kJ/mol (17%) off on average for molecules in water, and order 49 of 53 clearly different pairs rightly, but its differences are about as far off as the measured ones are large. Against films' etch rates it's 27 kJ/mol (30%) off for Si, Ge and their compounds, and 44 (54%) too low for metals' oxides. It orders only 24 of 35 clear pairs of films rightly, and wrongly makes nitride faster than silica in dilute HF, and Ge slower than Si in H₂O₂."], "members": [{"member": "SiF₃–OSiH₃", "note": "Associative. Its record lists a doubt.", "ωB97M-V": 41.4, "PBE0-D3(BJ)": 43.9, "r²SCAN-D4": 36.5, "LC-ωPBE-D3(BJ)": 46.7, "CCSD(T)": 46.4, "ωB97M-V in C-PCM": 42.5}, {"member": "SiF₃–OSi(OH)₃", "note": "Associative.", "ωB97M-V": 40.0, "PBE0-D3(BJ)": 44.4, "r²SCAN-D4": 35.5, "LC-ωPBE-D3(BJ)": 37.1, "ωB97M-V in C-PCM": 46.6}], "agreement": {"margin": 4.0, "all methods": {"on_each_member's_sign": {"agree": 2, "disagree": 0}, "on_each_pair's_order": {"agree": 0, "disagree": 1}}, "PBE0-D3(BJ) against ωB97M-V": {"on_each_member's_sign": {"agree": 2, "disagree": 0}, "on_each_pair's_order": {"agree": 0, "disagree": 0, "too_close_to_tell": 1}, "mean_difference": 3.45, "mean_absolute_difference_as_percent_of_the_mean_size": 8.5, "mean_absolute_difference_in_changes_between_members_as_percent_of_their_mean_size": null}, "r²SCAN-D4 against ωB97M-V": {"on_each_member's_sign": {"agree": 2, "disagree": 0}, "on_each_pair's_order": {"agree": 0, "disagree": 0, "too_close_to_tell": 1}, "mean_difference": -4.7, "mean_absolute_difference_as_percent_of_the_mean_size": 11.5, "mean_absolute_difference_in_changes_between_members_as_percent_of_their_mean_size": null}, "LC-ωPBE-D3(BJ) against ωB97M-V": {"on_each_member's_sign": {"agree": 2, "disagree": 0}, "on_each_pair's_order": {"agree": 0, "disagree": 0, "too_close_to_tell": 1}, "mean_difference": 1.2, "mean_absolute_difference_as_percent_of_the_mean_size": 10.1, "mean_absolute_difference_in_changes_between_members_as_percent_of_their_mean_size": null}, "ωB97M-V in C-PCM against ωB97M-V": {"on_each_member's_sign": {"agree": 2, "disagree": 0}, "on_each_pair's_order": {"agree": 0, "disagree": 0, "too_close_to_tell": 1}, "mean_difference": 3.85, "mean_absolute_difference_as_percent_of_the_mean_size": 9.5, "mean_absolute_difference_in_changes_between_members_as_percent_of_their_mean_size": null}}}, {"quantity": "the path's highest free energy above the separate reactants at 25 °C, in kJ/mol", "methods_and_checks": ["Each cluster is a free molecule, whose name gives the bond that breaks after a dash, or as atoms 1 and 2 of its SMILES, and one step's rate isn't a film's etch rate. The functionals' values are def2-TZVPD single points by PySCF 2.15.1, in SMD water unless another continuum is named, on B3LYP-D4's structures, which a learned potential proposed, and with B3LYP-D4's vibrations. Any CCSD(T) is Psi4 1.11's DLPNO, with MP2's correction to the basis limit and ωB97M-V's solvation. The separate reactants are the cluster alone, and the etchant with its waters, each at 1 mol/L but for water, which is pure. Every method's barrier is along the path whose top is the lowest found by ωB97M-V, though it may start from a minimum beside that path, and every method's highest free energy is on that same path, which needn't be the lowest by the other methods. These calculations missed their check against measurements. ωB97M-V's barriers are 13 kJ/mol (17%) off on average for molecules in water, and order 49 of 53 clearly different pairs rightly, but its differences are about as far off as the measured ones are large. Against films' etch rates it's 27 kJ/mol (30%) off for Si, Ge and their compounds, and 44 (54%) too low for metals' oxides. It orders only 24 of 35 clear pairs of films rightly, and wrongly makes nitride faster than silica in dilute HF, and Ge slower than Si in H₂O₂."], "members": [{"member": "SiF₃–OSiH₃", "ωB97M-V": 41.4, "PBE0-D3(BJ)": 43.9, "r²SCAN-D4": 36.5, "LC-ωPBE-D3(BJ)": 46.7, "CCSD(T)": 46.4, "ωB97M-V in C-PCM": 42.5}, {"member": "SiF₃–OSi(OH)₃", "ωB97M-V": 21.0, "PBE0-D3(BJ)": 21.2, "r²SCAN-D4": 10.1, "LC-ωPBE-D3(BJ)": 28.6, "ωB97M-V in C-PCM": 13.7}], "agreement": {"margin": 4.0, "all methods": {"on_each_member's_sign": {"agree": 2, "disagree": 0}, "on_each_pair's_order": {"agree": 1, "disagree": 0}}, "PBE0-D3(BJ) against ωB97M-V": {"on_each_member's_sign": {"agree": 2, "disagree": 0}, "on_each_pair's_order": {"agree": 1, "disagree": 0}, "mean_difference": 1.35, "mean_absolute_difference_as_percent_of_the_mean_size": 4.3, "mean_absolute_difference_in_changes_between_members_as_percent_of_their_mean_size": 11.3}, "r²SCAN-D4 against ωB97M-V": {"on_each_member's_sign": {"agree": 2, "disagree": 0}, "on_each_pair's_order": {"agree": 1, "disagree": 0}, "mean_difference": -7.9, "mean_absolute_difference_as_percent_of_the_mean_size": 25.3, "mean_absolute_difference_in_changes_between_members_as_percent_of_their_mean_size": 29.4}, "LC-ωPBE-D3(BJ) against ωB97M-V": {"on_each_member's_sign": {"agree": 2, "disagree": 0}, "on_each_pair's_order": {"agree": 1, "disagree": 0}, "mean_difference": 6.45, "mean_absolute_difference_as_percent_of_the_mean_size": 20.7, "mean_absolute_difference_in_changes_between_members_as_percent_of_their_mean_size": 11.3}, "ωB97M-V in C-PCM against ωB97M-V": {"on_each_member's_sign": {"agree": 2, "disagree": 0}, "on_each_pair's_order": {"agree": 1, "disagree": 0}, "mean_difference": -3.1, "mean_absolute_difference_as_percent_of_the_mean_size": 13.5, "mean_absolute_difference_in_changes_between_members_as_percent_of_their_mean_size": 41.2}}}]}